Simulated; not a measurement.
{"formula": "TlH2AsO4", "space_group": "Fdd2", "property": "effective masses", "method": {"name": "r²SCAN without spin–orbit coupling or phonons, as the bare bands' conductivity masses, averaged over each edge's carriers at 300 K", "program": "The DFT code and BoltzTraP2 26.3.1"}, "notes": ["A carrier's mass is the harmonic mean over directions.", "The distance to the next band is the least at one k-point, among the states within 0.1 eV of the edge.", "Spin–orbit coupling on its heavy atoms can change the masses markedly.", "Coordinates of k are in the reciprocal axes of the conventional cell.", "The remaining notes are on the crystal's structure and ground state.", "The gap in r²SCAN is typically 20 to 30% too narrow, by our tests.", "With spin–orbit coupling a gap in r²SCAN is usually too narrow, so it needn't be nearer the real one than the gap without."], "caution": "Some of these results are doubtful; see the notes after them.", "structure": {"cell": {"a": 10.875, "b": 11.177, "c": 7.481}, "sites": [["Tl", "8a", 0, 0, 0], ["H", "16b", 0.0644, 0.2176, 0.6454], ["As", "8a", 0, 0, 0.5325], ["O", "16b", 0.0349, 0.3786, 0.1513], ["O", "16b", 0.1216, 0.0349, 0.3924]], "relaxed_in": "r²SCAN", "starting_structure": "a guess, made by putting other elements into another crystal's structure, and relaxing or resizing it with learned potentials"}, "values": {"electron_mass_mₑ": 1.2, "electron_masses_by_direction_mₑ": {"along c": 0.84, "along a": 1.4, "along b": 1.8}, "electron_density_of_states_mass_mₑ": 4.5, "effective_density_of_conduction_states_at_300_K_per_cm3": 2.4e+20, "conduction_bottom_at": "near k = (0.63, 0.05, 0.54)", "distance_to_the_next_conduction_band_eV": 0.42, "hole_mass_mₑ": 4.1, "hole_masses_by_direction_mₑ": {"along b": 3.5, "along a": 3.8, "along c": 5.5}, "hole_density_of_states_mass_mₑ": 7.4, "effective_density_of_valence_states_at_300_K_per_cm3": 5e+20, "valence_top_at": "near k = (0.88, 0, 0)", "distance_to_the_next_valence_band_eV": 0.0}, "ground_state": {"method": "r²SCAN", "program": "dft", "energy_above_hull_meV_per_atom": 0, "magnetic_order": "none"}, "notes_on_the_results": {"on_the_method": {"known_error": "We have no test on bands as narrow as its holes', whose masses depend strongly on the functional, and whose real carriers often hop as small polarons."}}, "run_times": {"this_property": ["r²SCAN single point with band energies, 3 runs (16 atoms, 36 k-points): from 11 s (bands at 2 k-points) to 24 s (bands at 57 k-points) on 4 vCPUs (Intel Xeon), summing to 52 s.", "r²SCAN single point with band energies, 4 runs (16 atoms, 36 k-points): from 28 s (bands at 259 k-points) to 59 s (bands at 320 k-points) on 16 vCPUs (Intel Xeon), summing to 2.6 min.", "BoltzTraP2, band interpolation and Boltzmann transport (16 atoms, 4 bands, 592 irreducible k-points): 23 s on 4 vCPUs (AMD EPYC).", "Together these used 47 vCPU-minutes."]}}